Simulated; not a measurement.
{"material": "Im-3m Na(111) on Pmn2₁ AgCu₂PS₄(110)", "family": "metals on semiconductors and insulators", "design": {"substrate": "AgCu2PS4", "film": "Na", "fit": 1}, "method": "One abrupt interface between two stoichiometric slabs in vacuum, at 0 K, with the film strained to the substrate. Indices are on the axes of each space group's standard setting. Each crystal was relaxed beforehand in r²SCAN+rVV10 in VASP. The learned potential PET-MAD ranked its faces and endings, and with D3 chose the arrangement, and but for magnetic metals and some other magnets set the film's thinning and inner displacements and each slab's far face, which DFT holds as they are. r²SCAN+rVV10 in our DFT code (PAW, 480 eV, dipole correction) relaxed up to 6 Å on each side of the interface, and the same atoms of each slab alone, for up to three pairs of endings. The values are those of the pair with the highest work of separation less the cost of its two cuts, which is the potential's less what the bare slabs gain in DFT. Band edges are those of the unstrained bulk crystals in HSE06, plus any spin–orbit shift from r²SCAN in VASP, lined up by the atoms' potentials in each slab's middle, and followed to the interface along any field there.", "check_against_measurements": {"summary": "The barriers were compared with published measurements on 249 pairs, whatever face was measured and with a pair's two barriers related by its measured gap, and were 0.45 eV off for electrons and 0.53 for holes (root mean square), with the largest misses on wide gaps. Their differences between two substrates under one metal beat predicting none, though for electrons only narrowly without the gaps of over 5 eV, but those between two metals on one substrate didn't: they were 0.44 eV off against 0.38, though 70% of those measured at 0.2 eV or more had the right sign. The works were compared with those of 62 pairs, mostly from liquid drops on ceramics or glass and then raised by 28% (the median by which the solid metals' calculated surface energies exceed their liquids' measured surface tensions), and were 0.76 J/m² too high on average, most of all on nitrides, SiC and diamond, and their differences were worse than predicting none (1.04 against 0.54 J/m²). The dipole is unchecked. Where two metals' barriers were calculated to differ by 0.65 eV or more, the measured difference was typically a third of that, so a ranking of metals is the calculation's, and may not hold in real contacts. The 25 electron barriers that were calculated at 0.6 eV or less, with 1.5 eV or more for holes, were 0.5 eV too low on average. About a fifth of the library was added after this comparison: most of its magnets, ordered alloys and semimetals, every crystal of over 24 atoms, and those with Pr, Nd or a noble gas. Eleven electron barriers with those metals, seven of them Cr's, were then 0.77 eV off, or 0.43 without Cr on BN, which was 2.2 eV too low. Three more were stopped unfinished.", "properties": {"electron barrier": {"bar": "missed, with an error in a change of substrate of 0.63 eV, against a bar of 0.40 and 1.31 for predicting no change", "least_change_taken_as_resolved": "0.65 eV"}, "hole barrier": {"bar": "missed, with an error in a change of substrate of 0.80 eV, against a bar of 0.40 and 1.71 for predicting no change", "least_change_taken_as_resolved": "0.8 eV"}}, "failed": {"a barrier's change between two metals on one substrate": "an error of 0.44 eV, against a bar of 0.40 and 0.38 for predicting no change", "work of separation": "an error in a change of 1.04 J/m², against a bar of 0.45 and 0.54 for predicting no change"}}, "known_limit": "Against measurements of liquid metals on crystals with a gap, this method's works of separation did worse than predicting no change. They are those of ideal, clean faces, and can be many times the measured ones, above all on diamond, SiC and nitrides.", "warnings": ["Nothing tests how far the two crystals would react in time, or whether this interface could be grown. Other faces, endings or oxygen contents can give very different values."], "caution": "Some of these results are doubtful; see the notes after them.", "substrate": {"formula": "AgCu2PS4", "space_group": "Pmn2_1", "lattice_lengths_A": [7.581, 6.244, 6.148], "face": "(110)", "cells_in_the_ending": 1, "outer_planes_before_relaxing": "AgS, CuS at 0.4 Å, CuS at 1.2 Å, PS at 1.7 Å", "on_the_relaxed_bare_face": "each element's outermost atom lies at a depth of 0.0 Å for S, 0.5 Å for Ag, 1.0 Å for Cu and 1.6 Å for P", "hse06_gap_eV": 2.49, "r2scan_rvv10_gap_without_spin_orbit_coupling_eV": 1.58, "spin_orbit_coupling_included": true, "bare_ionisation_energy_eV": 5.73, "bare_electron_affinity_eV": 3.24}, "film": {"formula": "Na", "space_group": "Im-3m", "lattice_lengths_A": [4.183, 4.183, 4.183], "face": "(111)", "cells_in_the_ending": 1, "outer_planes_before_relaxing": "Na, Na at 1.2 Å, Na at 2.4 Å", "note": "The lattice lengths are the unstrained crystal's, and the bare levels the strained film's.", "bare_work_function_eV": 2.67}, "fit": "2 cells of Na(111) on 1 of AgCu₂PS₄(110), with [10-1] along [001], in 60.4 Å² and 84 atoms; the film is strained by +3.9% and −4.2% in the plane and +0.3% along its normal", "values": {"electron_barrier_eV": 0.47, "hole_barrier_eV": 2.03, "work_of_separation_J_per_m2": 0.98, "shortest_distance_across_A": 2.73, "interface_dipole_eV": -1.04}, "standard_errors": {}, "definitions": {"electron_barrier_eV": "The substrate's conduction edge less the Fermi level.", "hole_barrier_eV": "The Fermi level less the substrate's valence edge.", "work_of_separation_J_per_m2": "The energy to part the interface into two relaxed slabs, with the film still strained.", "shortest_distance_across_A": "The shortest distance between an atom of the substrate and one of the film.", "interface_dipole_eV": "How far joining raises the film's levels against the substrate's, from where a common vacuum level puts them."}, "search": ["the learned potential PET-MAD, with D3's dispersion, relaxed 32 placings, and has a work of separation of 1.32 J/m² for this one", "AgCu₂PS₄ ends, before relaxing and in one cell of its face, in AgS, CuS at 0.4 Å, CuS at 1.2 Å, PS at 1.7 Å"], "other_endings": [], "bonding": "shortest distance across 2.73 Å (Na–S, the film's atom first); contacts within 1.17 times their covalent radii and 0.7 Å of both atoms' shortest: Na–S 18.2 per nm² at 2.73–3.13 Å, Na–Ag 11.6 per nm² at 2.88–3.28 Å, Na–Cu 11.6 per nm² at 2.93–3.46 Å", "structure": {"cell_A": [[6.148, 0.0, 0.0], [0.0, 9.822, 0.0], [0.0, 0.0, 43.2]], "symbols": "Ag S Cu S Cu S P S S P S Cu S Cu S Ag Ag S Cu S Cu S P S S P S Cu S Cu S Ag Ag S Cu S Cu S P S S P S Cu S Cu S Ag Ag S Cu S Cu S P S S P S Cu S Cu S Ag Na Na Na Na Na Na Na Na Na Na Na Na Na Na Na Na Na Na Na Na", "substrate_atoms": 64, "positions_from_the_learned_potential_A": [[0.35, 7.02, 7.38], [2.65, 6.42, 6.82], [3.12, 8.34, 7.84], [5.19, 9.1, 7.34], [0.28, 3.31, 8.78], [2.35, 3.35, 8.02], [3.1, 5.21, 8.42], [5.19, 5.13, 8.48], [1.94, 0.06, 8.86], [6.03, 9.67, 9.12], [5.21, 1.68, 9.58], [2.92, 1.93, 9.7], [2.34, 5.95, 10.23], [0.05, 6.17, 10.25], [5.6, 8.35, 10.67], [3.07, 8.39, 10.69], [0.03, 2.7, 11.71], [2.51, 2.64, 11.78], [3.1, 4.79, 12.07], [5.36, 5.07, 12.11], [0.03, 9.17, 12.71], [2.29, 9.27, 12.97], [3.05, 1.34, 13.31], [5.11, 1.21, 13.47], [2.03, 5.89, 13.75], [6.12, 5.76, 13.91], [5.36, 7.65, 14.24], [3.1, 7.75, 14.51], [2.29, 2.03, 15.1], [0.03, 2.31, 15.14], [5.58, 4.49, 15.45], [3.09, 4.42, 15.53], [0.01, 8.53, 16.51], [2.51, 8.46, 16.58], [3.1, 0.82, 16.89], [5.36, 1.1, 16.93], [0.03, 5.2, 17.53], [2.29, 5.3, 17.79], [3.05, 7.19, 18.13], [5.11, 7.06, 18.29], [2.03, 1.92, 18.57], [6.12, 1.79, 18.73], [5.36, 3.68, 19.06], [3.1, 3.78, 19.32], [2.29, 7.89, 19.92], [0.02, 8.13, 19.96], [5.6, 0.49, 20.28], [3.12, 0.42, 20.23], [0.06, 4.48, 21.35], [2.58, 4.53, 21.39], [3.15, 6.71, 21.66], [5.4, 6.93, 21.78], [0.06, 1.31, 22.26], [2.32, 1.38, 22.58], [3.06, 3.29, 22.96], [5.14, 3.06, 23.28], [2.09, 7.74, 23.39], [0.02, 7.68, 23.54], [5.41, 9.58, 23.91], [3.17, 9.61, 23.96], [2.28, 3.97, 24.79], [0.15, 4.54, 24.42], [5.62, 6.51, 25.21], [2.62, 9.43, 26.52], [2.52, 7.11, 36.38], [5.59, 5.58, 35.19], [2.52, 3.99, 34.21], [2.51, 7.29, 32.9], [5.59, 5.7, 31.66], [2.42, 4.44, 30.36], [2.69, 7.8, 29.09], [5.94, 5.27, 27.81], [2.82, 6.5, 25.64], [0.99, 1.58, 25.05], [5.59, 2.2, 36.38], [2.52, 0.67, 35.19], [5.59, 8.9, 34.21], [5.59, 2.38, 32.9], [2.51, 0.79, 31.66], [5.69, 8.91, 30.57], [4.99, 2.33, 29.52], [1.75, 1.54, 28.45], [5.63, 8.85, 26.74], [4.14, 2.28, 25.96]], "relaxed_positions_A": [[0.35, 7.02, 7.38], [2.65, 6.42, 6.82], [3.12, 8.34, 7.84], [5.19, 9.1, 7.34], [0.28, 3.31, 8.78], [2.35, 3.35, 8.02], [3.1, 5.21, 8.42], [5.19, 5.13, 8.48], [1.94, 0.06, 8.86], [6.03, 9.67, 9.12], [5.21, 1.68, 9.58], [2.92, 1.93, 9.7], [2.34, 5.95, 10.23], [0.05, 6.17, 10.25], [5.6, 8.35, 10.67], [3.07, 8.39, 10.69], [0.03, 2.7, 11.71], [2.51, 2.64, 11.78], [3.1, 4.79, 12.07], [5.36, 5.07, 12.11], [0.03, 9.17, 12.71], [2.29, 9.27, 12.97], [3.05, 1.34, 13.31], [5.11, 1.21, 13.47], [2.03, 5.89, 13.75], [6.12, 5.76, 13.91], [5.36, 7.65, 14.24], [3.1, 7.75, 14.51], [2.29, 2.03, 15.1], [0.03, 2.31, 15.14], [5.58, 4.49, 15.45], [3.09, 4.42, 15.53], [0.01, 8.53, 16.51], [2.51, 8.46, 16.58], [3.1, 0.82, 16.89], [5.36, 1.1, 16.93], [0.03, 5.2, 17.53], [2.29, 5.3, 17.79], [3.05, 7.19, 18.13], [5.11, 7.06, 18.29], [2.03, 1.92, 18.57], [6.12, 1.79, 18.73], [5.36, 3.68, 19.06], [3.1, 3.78, 19.32], [2.29, 7.89, 19.92], [0.03, 8.15, 19.97], [5.59, 0.51, 20.27], [3.09, 0.45, 20.34], [0.03, 4.49, 21.37], [2.54, 4.53, 21.37], [3.14, 6.7, 21.7], [5.4, 6.91, 21.73], [0.07, 1.26, 22.3], [2.33, 1.34, 22.64], [3.04, 3.29, 22.96], [5.13, 3.06, 23.23], [2.08, 7.79, 23.36], [0.02, 7.66, 23.51], [5.38, 9.56, 23.86], [3.14, 9.62, 24.24], [2.25, 3.97, 24.78], [0.08, 4.44, 24.56], [5.61, 6.47, 25.15], [2.81, 9.53, 26.8], [2.46, 7.09, 36.46], [5.53, 5.56, 35.27], [2.46, 3.96, 34.28], [2.46, 7.27, 32.98], [5.53, 5.68, 31.73], [2.36, 4.37, 30.62], [2.67, 7.68, 29.23], [5.96, 5.28, 27.91], [2.79, 6.57, 25.69], [0.98, 1.53, 25.18], [5.53, 2.18, 36.46], [2.46, 0.65, 35.27], [5.53, 8.88, 34.28], [5.53, 2.36, 32.98], [2.46, 0.77, 31.73], [5.67, 8.9, 30.59], [4.86, 2.29, 29.54], [1.61, 1.7, 28.5], [5.76, 8.79, 26.85], [4.14, 2.45, 26.14]], "largest_force_eV_per_A": 0.079}, "notes_on_the_results": {"warnings": ["The joined cell has rearranged, moving an atom of Ag in AgCu₂PS₄ by 3.6 Å and an atom of Na in Na by 4.3 Å, and another search could end elsewhere.", "The crystals have begun to react or mix, and the values include that. These atoms have lost at least half of their shortest bonds to their own crystal, and are bonded to the other: 1 Ag of AgCu₂PS₄ (from S to Na).", "In the joined cell, through much of the slab of Na, some distances between neighbours have changed by about 0.4 Å beyond any strain, so it may no longer have the structure that is named."]}, "run_times": ["structure search with the learned potential PET-MAD and D3 (84 atoms): 214 s on 16 vCPUs (AMD EPYC).", "r²SCAN+rVV10 potentials and edges of a bulk crystal in our DFT code (16 atoms): 9 s on 16 vCPUs (AMD EPYC).", "HSE06 band edges of a bulk crystal in our DFT code (16 atoms): 15 s on 16 vCPUs (AMD EPYC).", "r²SCAN+rVV10 relaxation of a slab in our DFT code, 3 runs (20 to 84 atoms): 25 to 334 s each on 16 vCPUs (Intel Xeon).", "r²SCAN+rVV10 single point of a slab in our DFT code, 3 runs (20 to 84 atoms): 29 to 172 s each on 16 vCPUs (Intel Xeon)."]}